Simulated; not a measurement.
{"subject": "Segregation of Au to the Σ3 (110) twist boundary of Mo (bcc)", "series": ["Guests at the Σ3 (110) twist boundary of Mo (bcc), in which the guest changes", "Au at the grain boundaries of Mo (bcc), in which the boundary changes", "Au at the Σ3 (110) twist boundary of bcc metals, in which the host changes"], "method": "Plane-wave PAW r²SCAN, at a cutoff of 450 eV, with no spin–orbit coupling, zero-point energy or entropy. The periodic cell has 156 sites and one guest for every 0.84 nm² of the boundary, 9.5 Å from its images. Its size is fixed, and its second boundary, whose atoms are held, is 15.6 Å away. The learned potential PET-MAD proposed forms at the boundary from 27 starts. r²SCAN relaxed 7 of those forms, mostly the likeliest to be lowest. The perfect crystal, in a cell of 128 sites, was searched likewise. The starts had the guest both on sites and in holes, and an atom that it replaces goes to the perfect crystal. The boundary has more symmetry than the whole cell, so some of the forms that were relaxed may be near copies. Only the lowest of any that match is listed. A guest beside a vacancy wasn't tried, and a large one may lie lower there. Relaxations ran to 0.015 eV/Å, looser than the program's default, on 4 k-points with a Gaussian smearing of 0.25 eV. Each energy is a single point on 23 k-points, at a smearing of 0.15 eV, with a search for lower electronic states, extrapolated to no smearing. In those the program solves a few k-points and interpolates to the rest, which isn't its default, and the search's trials take a coarser mesh. The other cells' meshes are about as dense. The other methods are such single points on r²SCAN's lowest structures, scaled to their own volume of Mo: PBEsol (330 eV, lengths × 0.9932) and RPBE (330 eV, lengths × 1.008). Neighbours are an element's atoms up to 1.25 times as far as its nearest. A segregation energy is a form's energy less that of the guest's lowest form in the perfect crystal, so a negative one means that the boundary binds it. Whether the guest would dissolve or precipitate isn't tested.", "known_errors": "In our tests on 14 cases in metals, twice the area moved the lowest segregation energy by 0.04 eV on average (6% of the mean size, and at most 0.20 eV), and the change in the work of separation by 0.05 eV on average (5% of the mean size, and at most 0.39 eV). Harder searches on other potentials found a form over 0.05 eV lower, in the bulk or at the boundary, in none of 40 random cases, and on the faces in 1 of 40.", "lab_check": "This sort missed its lab check, of segregation energies in metals. Differences between guests' enthalpies in one metal were off by 0.43 eV, or 139% of their measured size. The median of three of our higher-energy boundaries stood for a polycrystal. Ours is the lowest site's energy at 0 K, while a measurement is made hot, and averages over many sites.", "clean_boundary": {"method": "r²SCAN", "crystal": "bcc", "sigma": 3, "disorientation_deg": 60.0, "energy_J_m2": 0.673, "excess_volume_A": 0.07, "work_of_separation_J_m2": 5.39, "roomiest_hole_radius_A": 1.93, "roomiest_hole_radius_in_the_bulk_A": 1.76, "repeat_in_coincidence_cells": 1, "found_by": "A search of 2,604 trials on interatomic potentials, ranked by the learned PET-MAD, varied the grains' slide, the boundary's number of atoms and its repeat, at the crystal's composition. r²SCAN relaxed the lowest candidates, and this is the lowest of those that ended soundly, or the simplest that ties with it."}, "in_the_perfect_crystal": [{"form": "in place of Mo", "r²SCAN": {"site_without_the_guest": {"neighbours": "14 Mo at a mean 2.91 Å", "Voronoi_volume_A3": 15.6}, "guest_to_neighbours_A": {"Mo": [2.8, 2.8, 2.8, 2.8, 2.8, 2.8, 2.8, 2.8, 3.11, 3.11, 3.11, 3.11, 3.11, 3.11]}, "guest_Voronoi_volume_A3": 16.3, "largest_move_of_the_host_A": 0.07, "guest_Bader_charge_e": -1.15}}], "at_the_boundary": [{"form": "in place of Mo, 1.2 Å from the plane", "r²SCAN": {"site_without_the_guest": {"neighbours": "13 Mo at a mean 2.89 Å", "Voronoi_volume_A3": 15.8}, "guest_to_neighbours_A": {"Mo": [2.72, 2.74, 2.76, 2.78, 2.78, 2.81, 2.85, 2.86, 3.05, 3.07, 3.1, 3.12, 3.13]}, "guest_Voronoi_volume_A3": 16.4, "largest_move_of_the_host_A": 0.11, "guest_Bader_charge_e": -1.15, "segregation_energy_eV": -0.46}}, {"form": "in place of Mo, 1.2 Å from the plane", "r²SCAN": {"site_without_the_guest": {"neighbours": "13 Mo at a mean 2.89 Å", "Voronoi_volume_A3": 15.8}, "guest_to_neighbours_A": {"Mo": [2.72, 2.74, 2.75, 2.77, 2.78, 2.81, 2.84, 2.84, 3.04, 3.12, 3.12, 3.13, 3.14]}, "guest_Voronoi_volume_A3": 16.4, "largest_move_of_the_host_A": 0.12, "guest_Bader_charge_e": -1.15, "segregation_energy_eV": -0.42}}, {"form": "in place of Mo, 1.1 Å from the plane (the roomiest site)", "r²SCAN": {"site_without_the_guest": {"neighbours": "14 Mo at a mean 2.93 Å", "Voronoi_volume_A3": 16.1}, "guest_to_neighbours_A": {"Mo": [2.77, 2.78, 2.81, 2.81, 2.81, 2.81, 2.82, 2.83, 3.09, 3.12, 3.15, 3.15, 3.18, 3.2]}, "guest_Voronoi_volume_A3": 16.7, "largest_move_of_the_host_A": 0.1, "guest_Bader_charge_e": -1.16, "segregation_energy_eV": -0.34}}, {"form": "in place of Mo, 3.4 Å from the plane (the tightest site)", "r²SCAN": {"site_without_the_guest": {"neighbours": "14 Mo at a mean 2.90 Å", "Voronoi_volume_A3": 15.5}, "guest_to_neighbours_A": {"Mo": [2.78, 2.79, 2.79, 2.79, 2.8, 2.8, 2.8, 2.8, 3.05, 3.05, 3.1, 3.11, 3.13, 3.14]}, "guest_Voronoi_volume_A3": 16.2, "largest_move_of_the_host_A": 0.13, "guest_Bader_charge_e": -1.14, "segregation_energy_eV": 0.05}}], "lowest_form": {"segregation_energy_eV": {"r²SCAN": -0.46, "PBEsol": -0.43, "RPBE": -0.42}, "agreement": "The methods agree on the sign. In r²SCAN, PBEsol and RPBE the boundary binds the guest. They span 0.04 eV, or 9% of the largest."}, "cohesion": {"method": "The cell is parted at the weakest cut that was found for the clean boundary (others may be as weak) by 13 Å of vacuum, with a dipole correction, and relaxed. The change in the work of separation is the guest's energy on the faces less that in its lowest form at the boundary (Rice and Wang's measure), so a positive one strengthens it and a negative one embrittles it. This is ideal brittle parting, with no plasticity, and it matters only as far as the guest gathers there. r²SCAN relaxed 2 of the potential's forms on the faces.", "lab_check": "This sort passed its lab check, of the sign of a guest's effect on cohesion in metals. Most of those measurements are loose, and the size of the change is unchecked.", "with_the_guest_in_its_lowest_form_on_or_just_under_either_face": {"form": "added, 2.1 Å beyond the outermost plane of a face", "r²SCAN": {"guest_to_neighbours_A": {"Mo": [2.69, 2.69, 2.87, 3.24]}, "largest_move_of_the_host_A": 0.08, "guest_Bader_charge_e": -0.57, "change_in_work_function_eV": -0.12, "segregation_energy_eV": -1.74}, "change_in_work_of_separation_eV_per_guest": {"r²SCAN": -1.28, "PBEsol": -1.22, "RPBE": -1.53}, "at_this_coverage": {"r²SCAN": {"J_m2": -0.24, "percent_of_the_clean_work": -4.5}}, "agreement": "The methods agree on the sign. In r²SCAN, PBEsol and RPBE it lowers the work of separation of the boundary. They span 0.31 eV, or 20% of the largest.", "on_another_form": "In PBEsol the change is that of another of r²SCAN's forms there, which lies lower in that method."}, "with_the_guest_left_where_that_cut_finds_it": {"form": "in place of Mo, 0.2 Å beyond the outermost plane of a face", "r²SCAN": {"site_without_the_guest": {"neighbours": "10 Mo at a mean 2.87 Å"}, "guest_to_neighbours_A": {"Mo": [2.83, 2.83, 2.84, 2.84, 2.88, 2.88, 3.14, 3.14, 3.23, 3.23]}, "largest_move_of_the_host_A": 0.11, "guest_Bader_charge_e": -0.99, "change_in_work_function_eV": 0.04, "segregation_energy_eV": -1.72}, "change_in_work_of_separation_eV_per_guest": {"r²SCAN": -1.26, "PBEsol": -1.22, "RPBE": -1.31}, "at_this_coverage": {"r²SCAN": {"J_m2": -0.24, "percent_of_the_clean_work": -4.4}}, "agreement": "The methods agree on the sign. In r²SCAN, PBEsol and RPBE it lowers the work of this parting, which isn't the easiest. They span 0.09 eV, or 7% of the largest."}}, "structure": {"about": "The lowest form at the boundary, relaxed in r²SCAN, in Å, from the guest outwards. The boundary is normal to z.", "cell": [[7.718, 5.457, 0.0], [-7.718, 5.457, 0.0], [-1.294, -1.03, 29.101]], "atoms": "Au 0.00 0.00 0.00; Mo -1.35 0.14 -2.36; Mo 2.59 -0.90 -0.01; Mo -1.36 -0.88 2.24; Mo -0.04 -2.78 0.01; Mo 1.28 0.99 2.27; Mo -0.04 2.81 0.00; Mo 1.24 1.08 -2.33; Mo -2.66 1.03 -0.11; Mo 1.23 -1.74 2.18; Mo 1.22 -1.68 -2.26; Mo 2.50 1.85 -0.01; Mo -2.59 -1.74 -0.06; Mo -1.31 1.84 2.16; Mo -1.35 -2.60 -2.37; Mo -1.34 2.88 -2.37; Mo 2.51 -3.59 0.01; Mo 3.82 0.04 2.20; Mo -1.33 -3.59 2.20; Mo -0.04 0.05 4.43; Mo 1.25 3.69 2.20; Mo -3.90 0.04 2.20; Mo 3.83 -0.72 -2.37; Mo 1.25 3.78 -2.31; Mo -3.89 -0.73 -2.39; Mo -0.06 -0.75 -4.56; Mo 3.82 2.01 -2.37; Mo -0.04 1.98 -4.56; Mo -3.90 2.01 -2.36; Mo 1.24 -4.41 -2.31; Mo 3.82 -2.69 2.20; Mo -0.04 -2.68 4.42; Mo 2.54 -0.86 4.43; Mo 1.25 -4.51 2.21; Mo 5.10 0.98 -0.07; Mo 2.52 0.16 -4.55; Mo -3.90 -2.68 2.19; Mo -0.05 2.78 4.42; Mo -2.62 0.97 4.42; Mo -5.19 -0.86 -0.01; Mo -2.62 1.08 -4.58; Mo 5.12 -1.75 -0.06; Mo 2.54 1.88 4.43; Mo -2.62 -1.77 4.43; Mo -2.62 -1.66 -4.58; Mo -0.05 -3.48 -4.56; Mo 2.52 -2.57 -4.55; Mo 2.53 2.89 -4.57; Mo 2.53 -3.57 4.41; Mo -0.05 4.71 -4.57; Mo 6.38 0.15 -2.36; Mo 6.38 -0.85 2.20; Mo 5.10 0.96 4.41; Mo 1.24 0.97 6.65; Mo -1.33 -0.85 6.65; Mo -5.18 -0.86 4.42; Mo -5.19 0.16 -4.57; Mo -1.33 0.15 -6.79; Mo 5.09 1.07 -4.58; Mo 5.11 -1.78 4.40; Mo 1.24 1.06 -6.78; Mo -0.04 -5.41 4.42; Mo 1.25 -1.76 6.65; Mo -1.33 1.87 6.65; Mo 5.09 -1.66 -4.57; Mo 1.24 -1.66 -6.78; Mo -1.33 -2.58 -6.79; Mo -1.33 2.88 -6.79; Mo 3.82 0.05 6.65; Mo -1.33 -3.59 6.65; Mo 7.68 0.02 0.00; Mo 1.25 3.70 6.65; Mo -3.90 0.06 6.65; Mo 3.81 -0.75 -6.79; Mo -3.91 -0.75 -6.79; Mo 1.24 3.79 -6.79; Mo 3.81 1.98 -6.79; Mo -3.91 1.98 -6.79; Mo 1.25 -4.49 6.65; Mo 3.82 -2.67 6.66; Mo -3.90 -2.67 6.66; Mo 1.24 -4.39 -6.79; Mo -0.04 0.06 8.86; Mo -0.04 -0.76 -9.02; Mo -0.04 1.97 -9.02; Mo -0.04 -2.66 8.86; Mo 6.38 -0.85 6.65; Mo 2.53 -0.85 8.87; Mo -0.04 2.79 8.86; Mo -2.62 0.97 8.87; Mo 6.39 0.15 -6.79; Mo 2.53 0.15 -9.02; Mo -2.62 -1.75 8.87; Mo 2.53 1.88 8.87; Mo -2.62 1.06 -9.02; Mo -2.62 -1.67 -9.02; Mo -0.04 -3.49 -9.02; Mo 2.53 -2.58 -9.02; Mo 2.53 2.88 -9.02; Mo 2.53 -3.58 8.87; Mo -0.04 4.70 -9.02; Mo 5.10 0.97 8.87; Mo -5.19 -0.85 8.88; Mo -0.04 -5.39 8.86; Mo 5.10 -1.75 8.87; Mo -5.19 0.15 -9.02; Mo 5.10 1.06 -9.02; Mo 5.10 -1.67 -9.02; Mo 1.24 0.99 11.06; Mo -1.32 -0.85 11.07; Mo 1.24 -1.73 11.06; Mo -1.32 1.88 11.07; Mo -1.33 0.14 -11.25; Mo 1.25 1.05 -11.25; Mo 1.25 -1.68 -11.25; Mo -1.33 -2.59 -11.25; Mo -1.33 2.87 -11.25; Mo -1.32 -3.58 11.07; Mo 1.24 3.72 11.06; Mo 3.82 0.06 11.13; Mo -3.90 0.06 11.13; Mo 3.82 -0.76 -11.25; Mo -3.90 -0.76 -11.25; Mo 1.25 3.78 -11.25; Mo 1.24 -4.46 11.06; Mo 3.82 1.96 -11.25; Mo -3.90 1.97 -11.25; Mo 3.82 -2.67 11.13; Mo -3.90 -2.67 11.13; Mo 1.25 -4.40 -11.25; Mo 6.40 -0.85 11.07; Mo 6.39 0.14 -11.25; Mo -0.04 0.02 13.36; Mo -0.04 -0.77 -13.47; Mo -0.04 1.96 -13.47; Mo -0.04 -2.70 13.36; Mo -0.04 2.75 13.36; Mo 2.54 0.93 13.43; Mo 2.53 0.14 -13.47; Mo -2.63 -0.92 13.43; Mo -2.61 1.05 -13.46; Mo 2.54 -1.80 13.43; Mo -2.63 1.81 13.43; Mo -2.61 -1.68 -13.46; Mo -0.04 -3.50 -13.47; Mo 2.53 -2.59 -13.48; Mo 2.53 2.86 -13.48; Mo -2.63 -3.65 13.43; Mo -0.04 4.69 -13.48; Mo 5.09 -0.92 13.43; Mo -5.18 0.93 13.43; Mo -0.04 -5.43 13.36; Mo 5.11 1.05 -13.46; Mo -5.18 0.14 -13.47; Mo 5.11 -1.68 -13.46; Mo -5.18 -1.80 13.43"}, "run_times": ["relaxations with the learned potential PET-MAD, which propose the guest's sites, 3 runs (128 to 156 atoms): 77 to 104 s each on 16 vCPUs (AMD EPYC, Intel Xeon).", "r²SCAN relaxation, 13 runs (128 to 156 atoms): 177 to 931 s each on 8 vCPUs (AMD EPYC, Intel Xeon).", "r²SCAN single point, with a search for lower electronic states, in the DFT code, 10 runs (128 to 156 atoms): 340 to 4,830 s each on 16 vCPUs (AMD EPYC, Intel Xeon, Intel Xeon 6975P-C).", "PBEsol stresses of the perfect crystal, for its lattice, in the DFT code (1 atoms): 5 s on 16 vCPUs (AMD EPYC).", "PBEsol single point, with a search for lower electronic states, in the DFT code, 3 runs (128 to 157 atoms): 36 to 38 s each on one H100.", "PBEsol single point, with a search for lower electronic states, in the DFT code (128 atoms): 21 s on one H200.", "RPBE stresses of the perfect crystal, for its lattice, in the DFT code (1 atoms): 4 s on 16 vCPUs (AMD EPYC).", "RPBE single point, with a search for lower electronic states, in the DFT code, 4 runs (128 to 157 atoms): 17 to 42 s each on one H100.", "PBEsol single point, with a search for lower electronic states, in the DFT code, 3 runs (156 atoms): 722 to 1,455 s each on 16 vCPUs (Intel Xeon, Intel Xeon 6975P-C).", "RPBE single point, with a search for lower electronic states, in the DFT code, 3 runs (156 atoms): 704 to 1,037 s each on 16 vCPUs (AMD EPYC, AMD EPYC 9755).", "r²SCAN relaxation (156 atoms): 14 s on one H200.", "r²SCAN relaxation, 3 runs (156 to 157 atoms): 428 to 910 s each on 16 vCPUs (AMD EPYC, Intel Xeon).", "r²SCAN single point, with a search for lower electronic states, in the DFT code (156 atoms): 82 s on one H200.", "r²SCAN single point, with a search for lower electronic states, in the DFT code, 2 runs (156 to 157 atoms): 97 to 99 s each on one H100."]}